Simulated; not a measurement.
{"material": "I4/mmm Gd₂BiO₂(001) on Cmc2₁ Gd₃GaO₆(110)", "family": "metals on semiconductors and insulators", "design": {"substrate": "Gd3GaO6", "film": "Gd2BiO2", "fit": 1}, "method": "One abrupt interface between two stoichiometric slabs in vacuum, at 0 K, with the film strained to the substrate. Indices are on the axes of each space group's standard setting. Each crystal was relaxed beforehand in r²SCAN+rVV10 in VASP. The learned potential PET-MAD ranked its faces and endings, and with D3 chose the arrangement, and but for magnetic metals and some other magnets set the film's thinning and inner displacements and each slab's far face, which DFT holds as they are. r²SCAN+rVV10 in our DFT code (PAW, 480 eV, dipole correction) relaxed up to 6 Å on each side of the interface, and the same atoms of each slab alone, for up to three pairs of endings. The values are those of the pair with the highest work of separation less the cost of its two cuts, which is the potential's. Band edges are those of the unstrained bulk crystals in HSE06, plus any spin–orbit shift from r²SCAN in VASP, lined up by the atoms' potentials in each slab's middle, and followed to the interface along any field there.", "check_against_measurements": {"summary": "The barriers were compared with published measurements on 249 pairs, whatever face was measured and with a pair's two barriers related by its measured gap, and were 0.45 eV off for electrons and 0.53 for holes (root mean square), with the largest misses on wide gaps. Their differences between two substrates under one metal beat predicting none, though for electrons only narrowly without the gaps of over 5 eV, but those between two metals on one substrate didn't: they were 0.44 eV off against 0.38, though 70% of those measured at 0.2 eV or more had the right sign. The works were compared with those of 62 pairs, mostly from liquid drops on ceramics or glass and then raised by 28% (the median by which the solid metals' calculated surface energies exceed their liquids' measured surface tensions), and were 0.76 J/m² too high on average, most of all on nitrides, SiC and diamond, and their differences were worse than predicting none (1.04 against 0.54 J/m²). The dipole is unchecked. Where two metals' barriers were calculated to differ by 0.65 eV or more, the measured difference was typically a third of that, so a ranking of metals is the calculation's, and may not hold in real contacts. The 25 electron barriers that were calculated at 0.6 eV or less, with 1.5 eV or more for holes, were 0.5 eV too low on average. About a fifth of the library was added after this comparison: most of its magnets, ordered alloys and semimetals, every crystal of over 24 atoms, and those with Pr, Nd or a noble gas. Eleven electron barriers with those metals, seven of them Cr's, were then 0.77 eV off, or 0.43 without Cr on BN, which was 2.2 eV too low. Three more were stopped unfinished.", "properties": {"electron barrier": {"bar": "missed, with an error in a change of substrate of 0.63 eV, against a bar of 0.40 and 1.31 for predicting no change", "least_change_taken_as_resolved": "0.65 eV"}, "hole barrier": {"bar": "missed, with an error in a change of substrate of 0.80 eV, against a bar of 0.40 and 1.71 for predicting no change", "least_change_taken_as_resolved": "0.8 eV"}}, "failed": {"a barrier's change between two metals on one substrate": "an error of 0.44 eV, against a bar of 0.40 and 0.38 for predicting no change", "work of separation": "an error in a change of 1.04 J/m², against a bar of 0.45 and 0.54 for predicting no change"}}, "known_limit": "Against measurements of liquid metals on crystals with a gap, this method's works of separation did worse than predicting no change. They are those of ideal, clean faces, and can be many times the measured ones, above all on diamond, SiC and nitrides. Where our DFT code holds a lanthanide's 4f shell in the core, it uses pslibrary's PAW files with an added f projector. That projector was set by agreement with VASP, so a repeat in VASP isn't wholly independent. Where a line on other endings gives only their values, their warnings weren't printed. Such an ending may have a field, charge in its bands, next to no gap or rearranged atoms, as about half of those in a test of junctions did.", "warnings": ["The 4f electrons of Gd are held in the core, as for a trivalent atom, by pslibrary's PAW files with an added f projector that was set by agreement with VASP.", "Nothing tests whether the two crystals would react, or whether this interface could be grown. Other faces, endings or oxygen contents can give very different values."], "caution": "Some of these results are doubtful; see the notes after them.", "substrate": {"formula": "Gd3GaO6", "space_group": "Cmc2_1", "lattice_lengths_A": [8.907, 11.164, 5.448], "face": "(110)", "cells_in_the_ending": 1, "outer_planes_before_relaxing": "O, GdO at 0.4 Å, GaO at 1.2 Å, GdO at 1.9 Å", "hse06_gap_eV": 5.33, "r2scan_rvv10_gap_without_spin_orbit_coupling_eV": 4.24, "spin_orbit_coupling_included": true, "bare_ionisation_energy_eV": 6.18, "bare_electron_affinity_eV": 0.85}, "film": {"formula": "Gd2BiO2", "space_group": "I4/mmm", "lattice_lengths_A": [3.882, 3.882, 13.511], "face": "(001)", "cells_in_the_ending": 1, "outer_planes_before_relaxing": "Gd, O₂ at 1.1 Å, Gd at 2.3 Å", "note": "The lattice lengths are the unstrained crystal's, and the bare levels the strained film's.", "bare_work_function_eV": 4.08}, "fit": "8 cells of Gd₂BiO₂(001) on 3 of Gd₃GaO₆(110), with [1-10] along [001], in 116.7 Å² and 260 atoms; the film is strained by −0.8% and −2.5% in the plane and +1.1% along its normal", "values": {"electron_barrier_eV": 0.42, "hole_barrier_eV": 4.91, "work_of_separation_J_per_m2": 1.26, "shortest_distance_across_A": 2.35, "interface_dipole_eV": 2.82}, "standard_errors": {}, "definitions": {"electron_barrier_eV": "The substrate's conduction edge less the Fermi level.", "hole_barrier_eV": "The Fermi level less the substrate's valence edge.", "work_of_separation_J_per_m2": "The energy to part the interface into two relaxed slabs, with the film still strained.", "shortest_distance_across_A": "The shortest distance between an atom of the substrate and one of the film.", "interface_dipole_eV": "How far joining raises the film's levels against the substrate's, from where a common vacuum level puts them."}, "search": ["the learned potential PET-MAD, with D3's dispersion, relaxed 32 placings of 2 pairs of endings, and has a work of separation of 1.42 J/m² for this one", "Gd₃GaO₆ ends, before relaxing and in one cell of its face, in O, GdO at 0.4 Å, GaO at 1.2 Å, GdO at 1.9 Å", "Gd₂BiO₂ ends, before relaxing and in one cell of its face, in Gd, O₂ at 1.1 Å, Gd at 2.3 Å", "the potential has no spin, and was given Y in place of Gd"], "other_endings": ["in the same DFT with Gd₂BiO₂ ending in Bi, Gd at 2.3 Å, which ranks 0.67 J/m² behind: electron barrier 2.82 eV, hole barrier 2.51 eV, dipole +1.36 eV and work of separation 0.56 J/m² (its joined cell's furthest atom, of Bi, moved 1.02 Å; less sure, for an unsettled relaxation)"], "bonding": "shortest distance across 2.35 Å (Gd–O, the film's atom first); contacts within 1.17 times their covalent radii and 0.7 Å of both atoms' shortest: Gd–O 6.9 per nm² at 2.35–2.98 Å, Gd–Ga 0.9 per nm² at 3.07 Å, Gd–Gd 0.9 per nm² at 3.23 Å", "structure": {"cell_A": [[5.448, 0.0, 0.0], [0.0, 21.422, 0.0], [0.0, 0.0, 48.0]], "symbols": "O Gd O Ga O Gd O O Gd O O Gd O O Gd O Ga O Gd O O Gd O Ga O Gd O O Gd O O Gd O O Gd O Ga O Gd O O Gd O Ga O Gd O O Gd O O Gd O O Gd O Ga O Gd O O Gd O Ga O Gd O O Gd O O Gd O O Gd O Ga O Gd O O Gd O Ga O Gd O O Gd O O Gd O O Gd O Ga O Gd O O Gd O Ga O Gd O O Gd O O Gd O O Gd O Ga O Gd O O Gd O Ga O Gd O O Gd O O Gd O O Gd O Ga O Gd O O Gd O Ga O Gd O O Gd O O Gd O O Gd O Ga O Gd O O Gd O Ga O Gd O O Gd O O Gd O O Gd O Ga O Gd O Bi Gd O O Gd Bi Gd O O Gd Bi Gd O O Gd Bi Gd O O Gd Bi Gd O O Gd Bi Gd O O Gd Bi Gd O O Gd Bi Gd O O Gd Bi Gd O O Gd Bi Gd O O Gd Bi Gd O O Gd Bi Gd O O Gd Bi Gd O O Gd Bi Gd O O Gd Bi Gd O O Gd Bi Gd O O Gd", "substrate_atoms": 180, "positions_from_the_learned_potential_A": [[1.18, 6.86, 7.33], [0.46, 4.82, 7.61], [1.3, 2.86, 7.58], [0.49, 1.28, 8.06], [4.15, 1.4, 8.38], [2.95, 6.75, 8.96], [4.21, 4.8, 8.85], [1.55, 5.0, 9.42], [2.77, 3.04, 9.49], [1.46, 1.11, 9.73], [4.15, 6.88, 10.84], [0.01, 4.86, 11.02], [4.22, 2.96, 11.22], [1.49, 3.22, 11.51], [0.26, 1.37, 11.62], [1.31, 6.47, 12.23], [3.14, 6.65, 12.37], [4.1, 5.17, 12.98], [2.97, 3.18, 13.1], [3.89, 0.85, 13.44], [1.17, 1.53, 13.98], [0.24, 6.34, 14.32], [1.37, 4.36, 14.44], [0.41, 2.87, 15.05], [4.04, 3.08, 15.22], [2.97, 1.04, 15.78], [4.21, 6.31, 15.97], [1.48, 6.58, 16.18], [2.72, 4.66, 16.47], [1.37, 2.61, 16.63], [4.1, 1.36, 17.75], [5.44, 6.45, 17.91], [4.21, 4.53, 18.19], [1.48, 4.8, 18.41], [0.24, 2.93, 18.59], [1.32, 0.89, 19.16], [3.14, 1.1, 19.33], [4.1, 6.75, 19.94], [2.97, 4.77, 20.06], [3.89, 2.44, 20.4], [1.17, 3.12, 20.94], [0.24, 0.79, 21.28], [1.37, 5.94, 21.4], [0.4, 4.46, 21.97], [4.03, 4.63, 22.23], [2.96, 2.62, 22.71], [4.22, 0.79, 22.9], [1.5, 1.04, 23.11], [2.71, 6.26, 23.34], [1.36, 4.16, 23.56], [4.06, 2.8, 24.84], [0.06, 0.94, 24.76], [4.18, 6.15, 25.1], [1.44, 6.35, 25.23], [0.15, 4.44, 25.41], [1.23, 2.53, 26.1], [3.04, 2.67, 26.38], [3.48, 1.25, 27.55], [2.84, 6.21, 26.79], [3.59, 4.16, 27.42], [1.18, 14.0, 7.33], [0.46, 11.96, 7.61], [1.3, 10.0, 7.58], [0.49, 8.42, 8.06], [4.15, 8.54, 8.38], [2.95, 13.89, 8.96], [4.21, 11.94, 8.85], [1.55, 12.14, 9.42], [2.77, 10.18, 9.49], [1.46, 8.25, 9.73], [4.15, 14.02, 10.84], [0.01, 12.0, 11.02], [4.22, 10.1, 11.22], [1.49, 10.36, 11.51], [0.26, 8.51, 11.62], [1.31, 13.61, 12.23], [3.14, 13.79, 12.37], [4.1, 12.31, 12.98], [2.97, 10.32, 13.1], [3.89, 8.0, 13.44], [1.17, 8.67, 13.98], [0.24, 13.48, 14.32], [1.37, 11.5, 14.44], [0.41, 10.01, 15.05], [4.04, 10.22, 15.22], [2.97, 8.18, 15.78], [4.21, 13.45, 15.97], [1.48, 13.72, 16.18], [2.72, 11.8, 16.47], [1.37, 9.75, 16.63], [4.1, 8.5, 17.75], [5.44, 13.59, 17.91], [4.21, 11.67, 18.19], [1.48, 11.94, 18.41], [0.24, 10.07, 18.59], [1.32, 8.03, 19.16], [3.14, 8.24, 19.33], [4.1, 13.89, 19.94], [2.97, 11.91, 20.06], [3.89, 9.58, 20.4], [1.17, 10.26, 20.94], [0.24, 7.93, 21.28], [1.37, 13.08, 21.4], [0.39, 11.6, 21.95], [4.03, 11.77, 22.23], [2.95, 9.75, 22.71], [4.21, 7.89, 22.89], [1.48, 8.18, 23.13], [2.69, 13.42, 23.33], [1.37, 11.32, 23.52], [3.99, 9.87, 24.81], [0.03, 8.05, 24.78], [4.24, 13.29, 24.99], [1.47, 13.47, 25.32], [0.12, 11.54, 25.32], [1.16, 9.73, 26.07], [2.96, 9.8, 26.38], [3.24, 8.29, 27.43], [3.02, 13.44, 26.74], [3.85, 11.31, 27.16], [1.18, 21.14, 7.33], [0.46, 19.1, 7.61], [1.3, 17.14, 7.58], [0.49, 15.56, 8.06], [4.15, 15.68, 8.38], [2.95, 21.03, 8.96], [4.21, 19.08, 8.85], [1.55, 19.28, 9.42], [2.77, 17.33, 9.49], [1.46, 15.39, 9.73], [4.15, 21.16, 10.84], [0.01, 19.14, 11.02], [4.22, 17.25, 11.22], [1.49, 17.5, 11.51], [0.26, 15.65, 11.62], [1.31, 20.75, 12.23], [3.14, 20.93, 12.37], [4.1, 19.45, 12.98], [2.97, 17.46, 13.1], [3.89, 15.14, 13.44], [1.17, 15.81, 13.98], [0.24, 20.62, 14.32], [1.37, 18.64, 14.44], [0.41, 17.15, 15.05], [4.04, 17.36, 15.22], [2.97, 15.32, 15.78], [4.21, 20.59, 15.97], [1.48, 20.86, 16.18], [2.72, 18.94, 16.47], [1.37, 16.89, 16.63], [4.1, 15.64, 17.75], [5.44, 20.73, 17.91], [4.21, 18.81, 18.19], [1.48, 19.08, 18.41], [0.24, 17.21, 18.59], [1.32, 15.17, 19.16], [3.14, 15.38, 19.33], [4.1, 21.03, 19.94], [2.97, 19.05, 20.06], [3.89, 16.72, 20.4], [1.17, 17.4, 20.94], [0.24, 15.07, 21.28], [1.37, 20.23, 21.4], [0.4, 18.74, 21.96], [4.03, 18.93, 22.22], [2.95, 16.91, 22.72], [4.2, 15.08, 22.91], [1.47, 15.32, 23.15], [2.73, 20.54, 23.34], [1.35, 18.47, 23.56], [4.02, 17.18, 24.8], [0.01, 15.23, 24.83], [4.18, 20.51, 25.12], [1.44, 20.66, 25.22], [0.14, 18.75, 25.4], [1.15, 16.81, 26.07], [2.95, 16.97, 26.34], [3.83, 15.49, 27.11], [2.81, 20.69, 26.79], [3.23, 18.53, 27.33], [4.71, 8.07, 40.67], [1.99, 8.07, 38.21], [3.35, 6.73, 37.07], [3.35, 9.4, 37.07], [4.71, 8.06, 35.97], [1.99, 8.07, 33.75], [4.74, 8.04, 31.55], [3.31, 9.41, 30.46], [3.47, 6.7, 30.25], [2.02, 8.08, 29.38], [4.71, 13.43, 40.67], [1.99, 13.42, 38.21], [3.35, 12.08, 37.07], [3.35, 14.76, 37.07], [4.71, 13.42, 35.97], [1.99, 13.42, 33.75], [4.56, 13.44, 31.73], [3.23, 14.8, 30.52], [3.23, 12.05, 30.54], [1.8, 13.41, 29.74], [1.99, 10.75, 40.67], [4.71, 10.74, 38.21], [0.63, 9.4, 37.07], [0.63, 12.08, 37.07], [1.99, 10.74, 35.97], [4.72, 10.74, 33.75], [1.88, 10.67, 31.65], [0.44, 12.03, 30.58], [0.56, 9.41, 30.27], [4.56, 10.81, 29.35], [4.71, 18.78, 40.67], [1.99, 18.78, 38.21], [3.35, 17.44, 37.07], [3.35, 20.11, 37.07], [4.71, 18.78, 35.97], [1.99, 18.78, 33.75], [4.69, 18.79, 31.51], [3.42, 20.15, 30.22], [3.28, 17.44, 30.38], [1.95, 18.79, 29.29], [1.99, 16.1, 40.67], [4.71, 16.1, 38.21], [0.63, 14.76, 37.07], [0.63, 17.44, 37.07], [1.99, 16.1, 35.97], [4.72, 16.1, 33.75], [1.86, 16.2, 31.6], [0.53, 17.44, 30.23], [0.43, 14.82, 30.53], [4.54, 16.04, 29.3], [4.71, 2.71, 40.67], [1.99, 2.71, 38.21], [3.35, 1.37, 37.07], [3.35, 4.05, 37.07], [4.71, 2.71, 35.97], [1.99, 2.71, 33.75], [4.96, 2.72, 31.58], [3.59, 4.03, 30.44], [3.57, 1.39, 30.49], [2.35, 2.71, 29.28], [1.99, 0.04, 40.67], [4.71, 0.03, 38.21], [0.63, 20.11, 37.07], [0.63, 1.37, 37.07], [1.99, 0.03, 35.97], [4.72, 0.03, 33.75], [2.13, 0.04, 31.55], [0.86, 1.4, 30.28], [0.68, 20.13, 30.49], [4.91, 0.09, 29.33], [1.99, 5.39, 40.67], [4.71, 5.39, 38.21], [0.63, 4.05, 37.07], [0.63, 6.73, 37.07], [1.99, 5.39, 35.97], [4.72, 5.39, 33.75], [2.17, 5.37, 31.55], [0.73, 6.71, 30.49], [0.88, 4.02, 30.33], [4.97, 5.33, 29.32]], "relaxed_positions_A": [[1.18, 6.86, 7.33], [0.46, 4.82, 7.61], [1.3, 2.86, 7.58], [0.49, 1.28, 8.06], [4.15, 1.4, 8.38], [2.95, 6.75, 8.96], [4.21, 4.8, 8.85], [1.55, 5.0, 9.42], [2.77, 3.04, 9.49], [1.46, 1.11, 9.73], [4.15, 6.88, 10.84], [0.01, 4.86, 11.02], [4.22, 2.96, 11.22], [1.49, 3.22, 11.51], [0.26, 1.37, 11.62], [1.31, 6.47, 12.23], [3.14, 6.65, 12.37], [4.1, 5.17, 12.98], [2.97, 3.18, 13.1], [3.89, 0.85, 13.44], [1.17, 1.53, 13.98], [0.24, 6.34, 14.32], [1.37, 4.36, 14.44], [0.41, 2.87, 15.05], [4.04, 3.08, 15.22], [2.97, 1.04, 15.78], [4.21, 6.31, 15.97], [1.48, 6.58, 16.18], [2.72, 4.66, 16.47], [1.37, 2.61, 16.63], [4.1, 1.36, 17.75], [5.44, 6.45, 17.91], [4.21, 4.53, 18.19], [1.48, 4.8, 18.41], [0.24, 2.93, 18.59], [1.32, 0.89, 19.16], [3.14, 1.1, 19.33], [4.1, 6.75, 19.94], [2.97, 4.77, 20.06], [3.89, 2.44, 20.4], [1.17, 3.12, 20.94], [0.24, 0.79, 21.28], [1.37, 5.94, 21.4], [0.43, 4.45, 22.01], [4.06, 4.65, 22.21], [2.98, 2.65, 22.81], [4.24, 0.8, 22.94], [1.5, 1.04, 23.13], [2.74, 6.26, 23.38], [1.36, 4.16, 23.6], [4.06, 2.8, 24.93], [0.09, 0.96, 24.85], [4.23, 6.17, 25.12], [1.52, 6.34, 25.27], [0.19, 4.47, 25.6], [1.3, 2.52, 26.15], [3.09, 2.71, 26.51], [3.46, 1.3, 27.71], [2.92, 6.27, 26.88], [3.77, 4.22, 27.43], [1.18, 14.0, 7.33], [0.46, 11.96, 7.61], [1.3, 10.0, 7.58], [0.49, 8.42, 8.06], [4.15, 8.54, 8.38], [2.95, 13.89, 8.96], [4.21, 11.94, 8.85], [1.55, 12.14, 9.42], [2.77, 10.18, 9.49], [1.46, 8.25, 9.73], [4.15, 14.02, 10.84], [0.01, 12.0, 11.02], [4.22, 10.1, 11.22], [1.49, 10.36, 11.51], [0.26, 8.51, 11.62], [1.31, 13.61, 12.23], [3.14, 13.79, 12.37], [4.1, 12.31, 12.98], [2.97, 10.32, 13.1], [3.89, 8.0, 13.44], [1.17, 8.67, 13.98], [0.24, 13.48, 14.32], [1.37, 11.5, 14.44], [0.41, 10.01, 15.05], [4.04, 10.22, 15.22], [2.97, 8.18, 15.78], [4.21, 13.45, 15.97], [1.48, 13.72, 16.18], [2.72, 11.8, 16.47], [1.37, 9.75, 16.63], [4.1, 8.5, 17.75], [5.44, 13.59, 17.91], [4.21, 11.67, 18.19], [1.48, 11.94, 18.41], [0.24, 10.07, 18.59], [1.32, 8.03, 19.16], [3.14, 8.24, 19.33], [4.1, 13.89, 19.94], [2.97, 11.91, 20.06], [3.89, 9.58, 20.4], [1.17, 10.26, 20.94], [0.24, 7.93, 21.28], [1.37, 13.08, 21.4], [0.42, 11.59, 22.01], [4.06, 11.79, 22.2], [2.98, 9.79, 22.82], [4.23, 7.92, 22.93], [1.49, 8.17, 23.14], [2.72, 13.41, 23.38], [1.36, 11.33, 23.59], [4.03, 9.91, 24.9], [0.07, 8.07, 24.86], [4.27, 13.3, 25.07], [1.55, 13.52, 25.31], [0.21, 11.6, 25.59], [1.22, 9.64, 26.09], [3.0, 9.81, 26.48], [3.32, 8.34, 27.57], [3.06, 13.45, 26.85], [3.8, 11.31, 27.29], [1.18, 21.14, 7.33], [0.46, 19.1, 7.61], [1.3, 17.14, 7.58], [0.49, 15.56, 8.06], [4.15, 15.68, 8.38], [2.95, 21.03, 8.96], [4.21, 19.08, 8.85], [1.55, 19.28, 9.42], [2.77, 17.33, 9.49], [1.46, 15.39, 9.73], [4.15, 21.16, 10.84], [0.01, 19.14, 11.02], [4.22, 17.25, 11.22], [1.49, 17.5, 11.51], [0.26, 15.65, 11.62], [1.31, 20.75, 12.23], [3.14, 20.93, 12.37], [4.1, 19.45, 12.98], [2.97, 17.46, 13.1], [3.89, 15.14, 13.44], [1.17, 15.81, 13.98], [0.24, 20.62, 14.32], [1.37, 18.64, 14.44], [0.41, 17.15, 15.05], [4.04, 17.36, 15.22], [2.97, 15.32, 15.78], [4.21, 20.59, 15.97], [1.48, 20.86, 16.18], [2.72, 18.94, 16.47], [1.37, 16.89, 16.63], [4.1, 15.64, 17.75], [5.44, 20.73, 17.91], [4.21, 18.81, 18.19], [1.48, 19.08, 18.41], [0.24, 17.21, 18.59], [1.32, 15.17, 19.16], [3.14, 15.38, 19.33], [4.1, 21.03, 19.94], [2.97, 19.05, 20.06], [3.89, 16.72, 20.4], [1.17, 17.4, 20.94], [0.24, 15.07, 21.28], [1.37, 20.23, 21.4], [0.42, 18.73, 22.01], [4.05, 18.94, 22.2], [2.96, 16.93, 22.81], [4.22, 15.1, 22.95], [1.48, 15.32, 23.16], [2.74, 20.55, 23.38], [1.33, 18.46, 23.61], [3.98, 17.18, 24.89], [0.05, 15.24, 24.89], [4.19, 20.53, 25.14], [1.49, 20.65, 25.24], [0.13, 18.8, 25.56], [1.14, 16.82, 26.16], [2.93, 17.0, 26.45], [3.68, 15.54, 27.32], [2.84, 20.71, 26.88], [3.25, 18.56, 27.41], [4.7, 8.03, 40.89], [1.98, 8.03, 38.43], [3.34, 6.69, 37.29], [3.34, 9.36, 37.29], [4.7, 8.03, 36.19], [1.98, 8.03, 33.96], [4.72, 8.01, 31.77], [3.31, 9.38, 30.64], [3.44, 6.66, 30.4], [2.0, 8.06, 29.52], [4.7, 13.39, 40.89], [1.98, 13.38, 38.43], [3.34, 12.04, 37.29], [3.34, 14.72, 37.29], [4.7, 13.38, 36.19], [1.98, 13.38, 33.96], [4.52, 13.4, 31.92], [3.2, 14.74, 30.57], [3.21, 12.02, 30.62], [1.71, 13.34, 29.77], [1.97, 10.71, 40.89], [4.7, 10.7, 38.43], [0.61, 9.36, 37.29], [0.61, 12.04, 37.29], [1.97, 10.7, 36.19], [4.7, 10.7, 33.96], [1.9, 10.65, 31.88], [0.43, 12.0, 30.78], [0.56, 9.39, 30.48], [4.58, 10.76, 29.47], [4.7, 18.74, 40.89], [1.98, 18.74, 38.43], [3.34, 17.4, 37.29], [3.34, 20.08, 37.29], [4.7, 18.74, 36.19], [1.98, 18.74, 33.96], [4.69, 18.74, 31.75], [3.39, 20.11, 30.41], [3.29, 17.39, 30.57], [1.95, 18.74, 29.47], [1.97, 16.06, 40.89], [4.7, 16.06, 38.43], [0.61, 14.72, 37.29], [0.61, 17.4, 37.29], [1.97, 16.06, 36.19], [4.7, 16.06, 33.96], [1.88, 16.11, 31.82], [0.55, 17.39, 30.45], [0.43, 14.76, 30.71], [4.56, 16.02, 29.45], [4.7, 2.67, 40.89], [1.98, 2.67, 38.43], [3.34, 1.33, 37.29], [3.34, 4.01, 37.29], [4.7, 2.67, 36.19], [1.98, 2.67, 33.96], [4.89, 2.68, 31.85], [3.54, 3.99, 30.61], [3.51, 1.35, 30.69], [2.28, 2.65, 29.47], [1.97, -0.0, 40.89], [4.7, -0.01, 38.43], [0.61, 20.08, 37.29], [0.61, 1.33, 37.29], [1.97, -0.01, 36.19], [4.7, -0.01, 33.96], [2.09, -0.01, 31.81], [0.81, 1.36, 30.51], [0.66, 20.09, 30.66], [4.87, 0.06, 29.5], [1.97, 5.35, 40.89], [4.7, 5.35, 38.43], [0.61, 4.01, 37.29], [0.61, 6.69, 37.29], [1.97, 5.35, 36.19], [4.7, 5.35, 33.96], [2.13, 5.35, 31.79], [0.7, 6.68, 30.66], [0.82, 3.98, 30.55], [4.94, 5.28, 29.49]], "largest_force_eV_per_A": 0.077}, "notes_on_the_results": {"warnings": ["The slab of Gd₃GaO₆ carries a field, by which its levels are put 0.25 eV lower at the interface than in its middle. The values are less sure for that."]}, "run_times": ["structure search with the learned potential PET-MAD and D3 (260 atoms): 573 s on 16 vCPUs (AMD EPYC).", "r²SCAN+rVV10 potentials and edges of a bulk crystal in our DFT code (20 atoms): 8 s on 16 vCPUs (AMD EPYC).", "HSE06 band edges of a bulk crystal in our DFT code (20 atoms): 67 s on 60 vCPUs (AMD EPYC).", "r²SCAN+rVV10 relaxation of a slab in our DFT code, 6 runs (260 atoms): 2,787 to 7,750 s each on 60 vCPUs (AMD EPYC).", "r²SCAN+rVV10 single point of a slab in our DFT code, 2 runs (260 atoms): 1,542 to 5,591 s each on 60 vCPUs (AMD EPYC).", "r²SCAN+rVV10 relaxation of a slab in our DFT code, 3 runs (80 to 180 atoms): 359 to 1,664 s each on 16 vCPUs (AMD EPYC).", "r²SCAN+rVV10 single point of a slab in our DFT code, 3 runs (80 to 180 atoms): 223 to 1,398 s each on 16 vCPUs (AMD EPYC, Intel Xeon)."]}